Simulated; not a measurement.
{"material": "I4₁/amd HfSiO₄(101) on P-3m1 MgO₂H₂(0001)", "family": "junctions of semiconductors and insulators", "design": {"substrate": "MgO2H2", "film": "HfSiO4", "fit": 1}, "method": "One abrupt interface between two stoichiometric slabs in vacuum, at 0 K, with the film strained to the substrate. Indices are on the axes of each space group's standard setting. Each crystal was relaxed beforehand in r²SCAN+rVV10 in VASP. The learned potential PET-MAD ranked its faces and endings, and with D3 chose the arrangement, and but for magnetic metals and some other magnets set the film's thinning and inner displacements and each slab's far face, which DFT holds as they are. r²SCAN+rVV10 in our DFT code (PAW, 480 eV, dipole correction) relaxed up to 6 Å on each side of the interface, and the same atoms of each slab alone, for up to three pairs of endings. The values are those of the pair with the highest work of separation less the cost of its two cuts, which is the potential's less what the bare slabs gain in DFT. Band edges are those of the unstrained bulk crystals in HSE06, plus any spin–orbit shift from r²SCAN in VASP, lined up by the atoms' potentials in each slab's middle, and followed to the interface along any field there.", "check_against_measurements": {"summary": "The valence offsets were compared with published measurements on 103 pairs, whatever face was measured, and the conduction offsets on 40, many of them derived from measured gaps. They were 0.91 and 0.93 eV off (root mean square). Half of the valence offsets were within 0.38 eV, but 19 missed by over 1 eV, and the worst by 3.9 eV. Sorted afterwards, those with a face that is said to be made neutral by a partly filled plane, or with a warning of a field, did no better than predicting no change, and those with a gap of over 6 eV were about 1.2 eV off. The work and the dipole are unchecked. About a fifth of the library was added after this comparison: most of its magnets, ordered alloys and semimetals, every crystal of over 24 atoms, and those with Pr, Nd or a noble gas.", "properties": {"valence offset": {"bar": "missed, with a mean error in a change of 0.92 eV, against a bar of 0.35 and 1.76 for predicting no change", "least_change_taken_as_resolved": "0.95 eV"}, "conduction offset": {"bar": "missed, with a mean error in a change of 0.70 eV, against a bar of 0.35 and 1.42 for predicting no change", "least_change_taken_as_resolved": "0.95 eV"}}}, "warnings": ["Nothing tests how far the two crystals would react in time, or whether this interface could be grown. Other faces, endings or oxygen contents can give very different values."], "substrate": {"formula": "MgO2H2", "space_group": "P-3m1", "lattice_lengths_A": [3.12, 3.12, 4.574], "face": "(0001)", "cells_in_the_ending": 1, "outer_planes_before_relaxing": "H, O at 1.0 Å, Mg at 2.0 Å", "on_the_relaxed_bare_face": "each element's outermost atom lies at a depth of 0.0 Å for H, 1.0 Å for O and 2.0 Å for Mg", "hse06_gap_eV": 6.54, "r2scan_rvv10_gap_without_spin_orbit_coupling_eV": 5.34, "spin_orbit_coupling_included": false, "bare_ionisation_energy_eV": 5.52, "bare_electron_affinity_eV": -1.03}, "film": {"formula": "HfSiO4", "space_group": "I4_1/amd", "lattice_lengths_A": [6.557, 6.557, 5.963], "face": "(101)", "cells_in_the_ending": 1, "outer_planes_before_relaxing": "Hf, O₃ at 0.4 Å, SiO at 1.1 Å, SiO at 2.2 Å", "on_the_relaxed_bare_face": "each element's outermost atom lies at a depth of 0.0 Å for O, 0.1 Å for Hf and 0.7 Å for Si", "note": "The lattice lengths are the unstrained crystal's, and the bare levels the strained film's.", "hse06_gap_eV": 7.29, "r2scan_rvv10_gap_without_spin_orbit_coupling_eV": 6.06, "spin_orbit_coupling_included": true, "bare_ionisation_energy_eV": 7.03, "bare_electron_affinity_eV": -0.26}, "fit": "2 cells of HfSiO₄(101) on 7 of MgO₂H₂(0001), with [1-1-1] along [1-100], in 59.0 Å² and 260 atoms; the film is strained by +4.3% and −2.7% in the plane and +0.2% along its normal", "values": {"valence_offset_eV": 1.12, "conduction_offset_eV": 1.86, "work_of_separation_J_per_m2": 1.21, "shortest_distance_across_A": 1.54, "interface_dipole_eV": 2.63, "alignment": "staggered (type II), with the lower conduction edge in MgO₂H₂ and the higher valence edge in HfSiO₄"}, "standard_errors": {}, "definitions": {"valence_offset_eV": "The film's valence edge less the substrate's.", "conduction_offset_eV": "The film's conduction edge less the substrate's.", "work_of_separation_J_per_m2": "The energy to part the interface into two relaxed slabs, with the film still strained.", "shortest_distance_across_A": "The shortest distance between an atom of the substrate and one of the film.", "interface_dipole_eV": "How far joining raises the film's levels against the substrate's, from where a common vacuum level puts them."}, "search": ["the learned potential PET-MAD, with D3's dispersion, relaxed 32 placings, and has a work of separation of 1.17 J/m² for this one", "MgO₂H₂ ends, before relaxing and in one cell of its face, in H, O at 1.0 Å, Mg at 2.0 Å", "HfSiO₄ ends, before relaxing and in one cell of its face, in Hf, O₃ at 0.4 Å, SiO at 1.1 Å, SiO at 2.2 Å"], "other_endings": [], "bonding": "shortest distance across 1.54 Å (O–H, the film's atom first); contacts within 1.17 times their covalent radii and 0.7 Å of both atoms' shortest: Hf–O 5.1 per nm² at 2.18–2.76 Å", "structure": {"cell_A": [[0.0, 5.404, 0.0], [-10.919, -2.702, 0.0], [0.0, 0.0, 53.76]], "symbols": "H O Mg O H H O Mg O H H O Mg O H H O Mg O H H O Mg O H H O Mg O H H O Mg O H H O Mg O H H O Mg O H H O Mg O H H O Mg O H H O Mg O H H O Mg O H H O Mg O H H O Mg O H H O Mg O H H O Mg O H H O Mg O H H O Mg O H H O Mg O H H O Mg O H H O Mg O H H O Mg O H H O Mg O H H O Mg O H H O Mg O H H O Mg O H H O Mg O H Hf O O O O Si Si O O O O Hf Hf O O O O Si Si O O O O Hf Hf O O O O Si Si O O O O Hf Hf O O O O Si Si O O O O Hf Hf O O O O Si Si O O O O Hf Hf O O O O Si Si O O O O Hf Hf O O O O Si Si O O O O Hf Hf O O O O Si Si O O O O Hf Hf O O O O Si Si O O O O Hf Hf O O O O Si Si O O O O Hf", "substrate_atoms": 140, "positions_from_the_learned_potential_A": [[-7.79, 0.89, 7.06], [-7.79, 0.9, 8.02], [-9.35, -0.0, 9.04], [-9.35, 1.8, 10.09], [-9.36, 1.8, 11.05], [-7.8, 0.9, 11.67], [-7.8, 0.9, 12.63], [-9.36, 0.0, 13.67], [-9.36, 1.8, 14.71], [-9.36, 1.8, 15.67], [-7.8, 0.9, 16.24], [-7.8, 0.9, 17.21], [-9.36, 0.0, 18.25], [-9.36, 1.8, 19.28], [-9.38, 1.77, 20.24], [-7.76, 0.86, 20.94], [-7.79, 0.88, 21.9], [-9.41, 0.0, 22.82], [-9.41, 1.76, 23.82], [-9.7, 1.7, 24.75], [-4.67, 0.89, 7.06], [-4.67, 0.9, 8.02], [-6.23, -0.0, 9.04], [-6.23, 1.8, 10.09], [-6.24, 1.8, 11.05], [-4.68, 0.9, 11.67], [-4.68, 0.9, 12.63], [-6.24, -0.0, 13.67], [-6.24, 1.8, 14.71], [-6.24, 1.8, 15.67], [-4.68, 0.9, 16.24], [-4.68, 0.9, 17.21], [-6.24, -0.0, 18.25], [-6.24, 1.8, 19.28], [-6.3, 1.83, 20.24], [-4.77, 1.08, 20.88], [-4.73, 0.96, 21.84], [-6.23, 0.03, 22.95], [-6.28, 1.85, 24.09], [-5.95, 1.48, 24.93], [-6.23, 3.59, 7.06], [-6.23, 3.6, 8.02], [-7.79, 2.7, 9.04], [-7.79, -0.91, 10.09], [-7.8, -0.9, 11.05], [-6.24, 3.6, 11.67], [-6.24, 3.6, 12.63], [-7.8, 2.7, 13.67], [-7.8, -0.9, 14.71], [-7.8, -0.9, 15.67], [-6.24, 3.6, 16.24], [-6.24, 3.6, 17.21], [-7.8, 2.7, 18.25], [-7.8, -0.9, 19.28], [-7.72, -0.91, 20.24], [-6.16, 3.57, 20.99], [-6.24, 3.6, 21.95], [-7.82, 2.67, 22.97], [-7.63, -1.02, 24.12], [-8.19, -0.53, 24.81], [-1.55, 0.89, 7.06], [-1.55, 0.9, 8.02], [-3.12, -0.0, 9.04], [-3.11, 1.8, 10.09], [-3.12, 1.8, 11.05], [-1.56, 0.9, 11.67], [-1.56, 0.9, 12.63], [-3.12, -0.0, 13.67], [-3.12, 1.8, 14.71], [-3.12, 1.8, 15.67], [-1.56, 0.9, 16.24], [-1.56, 0.9, 17.21], [-3.12, -0.0, 18.25], [-3.12, 1.8, 19.28], [-3.07, 1.78, 20.24], [-1.49, 0.75, 20.83], [-1.53, 0.84, 21.79], [-3.17, 0.08, 22.81], [-3.06, 1.88, 23.81], [-3.01, 1.59, 24.75], [-3.11, 3.59, 7.06], [-3.11, 3.6, 8.02], [-4.68, 2.7, 9.04], [-4.67, -0.91, 10.09], [-4.68, -0.9, 11.05], [-3.12, 3.6, 11.67], [-3.12, 3.6, 12.63], [-4.68, 2.7, 13.67], [-4.68, -0.9, 14.71], [-4.68, -0.9, 15.67], [-3.12, 3.6, 16.24], [-3.12, 3.6, 17.21], [-4.68, 2.7, 18.25], [-4.68, -0.9, 19.28], [-4.7, -0.77, 20.23], [-3.27, 3.6, 20.89], [-3.11, 3.65, 21.84], [-4.68, 2.75, 23.03], [-4.64, -0.79, 23.94], [-4.6, -0.58, 24.89], [-9.35, -1.81, 7.06], [-9.35, -1.81, 8.02], [-10.91, 2.7, 9.04], [-10.91, -0.91, 10.09], [-10.92, -0.9, 11.05], [-9.36, -1.8, 11.67], [-9.36, -1.8, 12.63], [0.0, 0.0, 13.67], [0.0, 1.8, 14.71], [0.0, 1.8, 15.67], [-9.36, -1.8, 16.24], [-9.36, -1.8, 17.21], [0.0, 0.0, 18.25], [0.0, 1.8, 19.28], [-10.87, -0.91, 20.24], [-9.22, -1.79, 20.86], [-9.3, -1.78, 21.82], [-10.86, 2.71, 22.8], [-10.91, -0.95, 23.84], [-10.86, -0.87, 24.81], [-10.91, 0.89, 7.06], [-10.91, 0.9, 8.02], [-1.56, 2.7, 9.04], [-1.55, 4.5, 10.09], [-1.56, 4.5, 11.05], [0.0, 3.6, 11.67], [0.0, 3.6, 12.63], [-1.56, 2.7, 13.67], [-1.56, 4.5, 14.71], [-1.56, 4.5, 15.67], [0.0, 3.6, 16.24], [0.0, 3.6, 17.21], [-1.56, 2.7, 18.25], [-1.56, 4.5, 19.28], [-1.7, 4.42, 20.23], [-0.12, 3.65, 20.82], [-0.04, 3.61, 21.78], [-1.52, 2.63, 22.77], [-1.73, 4.49, 24.14], [-2.42, 3.83, 24.37], [-3.65, 2.53, 46.57], [-2.13, 1.16, 46.7], [-5.4, 3.57, 46.68], [-4.85, 0.94, 46.26], [-2.4, 4.01, 45.92], [-6.82, -1.43, 46.0], [-4.8, 1.05, 44.67], [-3.77, 2.34, 44.56], [-6.73, -1.34, 44.31], [-4.18, -0.21, 43.88], [-6.18, 1.31, 43.87], [-2.57, 3.79, 43.61], [-5.94, -0.43, 42.51], [-4.35, 3.52, 42.16], [-2.36, 2.01, 42.18], [-1.81, 4.68, 41.91], [-4.8, 0.96, 41.41], [-3.77, 2.21, 41.41], [-1.72, 4.8, 40.28], [-6.16, -0.7, 40.28], [-3.69, 2.33, 39.79], [-6.62, 2.16, 39.49], [-3.13, -0.41, 39.49], [-5.05, 0.68, 39.2], [-2.92, 3.27, 38.08], [-6.81, 0.44, 37.78], [-4.84, -1.04, 37.79], [-4.28, 1.63, 37.49], [-1.81, 4.65, 36.99], [-6.24, -0.85, 36.99], [-4.2, 1.75, 35.86], [-3.17, 3.0, 35.86], [-6.16, -0.73, 35.37], [-3.63, 0.45, 35.07], [-5.6, 1.94, 35.07], [-2.06, 4.38, 34.78], [-5.4, 0.22, 33.66], [-3.82, 4.14, 33.36], [-1.85, 2.66, 33.37], [-6.75, -1.43, 33.07], [-4.28, 1.6, 32.57], [-3.26, 2.85, 32.57], [-6.67, -1.31, 31.44], [-5.64, -0.06, 31.44], [-3.18, 2.97, 30.95], [-6.09, 2.79, 30.67], [-2.62, 0.23, 30.67], [-4.52, 1.32, 30.34], [-2.39, 3.9, 29.26], [-6.24, 1.1, 28.92], [-4.26, -0.4, 28.91], [-3.67, 2.24, 28.61], [-6.67, -1.46, 28.21], [-5.66, -0.18, 28.1], [-3.6, 2.31, 26.97], [-2.56, 3.6, 26.93], [-5.63, -0.09, 26.49], [-2.91, 1.03, 26.25], [-5.01, 2.68, 26.28], [-6.78, 3.66, 26.1], [-9.11, 1.18, 46.57], [-7.59, -0.19, 46.7], [-10.86, 2.22, 46.68], [-10.31, -0.41, 46.26], [-7.86, 2.66, 45.92], [-1.36, -0.08, 46.0], [-10.26, -0.31, 44.67], [-9.23, 0.99, 44.56], [-1.27, 0.02, 44.31], [-9.64, -1.56, 43.88], [-0.72, 2.66, 43.87], [-8.03, 2.44, 43.61], [-0.48, 0.92, 42.51], [-9.81, 2.17, 42.16], [-7.82, 0.66, 42.18], [-7.27, 3.33, 41.91], [-10.26, -0.4, 41.41], [-9.23, 0.86, 41.41], [-7.18, 3.45, 40.28], [-0.7, 0.65, 40.28], [-9.15, 0.98, 39.79], [-1.16, 3.51, 39.49], [-8.59, -1.76, 39.49], [-10.51, -0.67, 39.2], [-8.38, 1.92, 38.08], [-1.35, 1.8, 37.78], [-10.29, -2.39, 37.79], [-9.74, 0.28, 37.49], [-7.27, 3.3, 36.99], [-0.79, 0.5, 36.99], [-9.65, 0.39, 35.86], [-8.63, 1.65, 35.86], [-0.71, 0.62, 35.37], [-9.09, -0.9, 35.07], [-0.14, 3.29, 35.07], [-7.52, 3.03, 34.78], [-10.85, -1.13, 33.66], [-9.28, 2.79, 33.36], [-7.31, 1.31, 33.37], [-1.29, -0.08, 33.07], [-9.74, 0.24, 32.57], [-8.72, 1.5, 32.57], [-1.21, 0.04, 31.44], [-0.18, 1.29, 31.44], [-8.63, 1.62, 30.95], [-0.64, 4.13, 30.7], [-8.07, -1.11, 30.66], [-9.96, -0.02, 30.36], [-7.84, 2.56, 29.23], [-0.79, 2.47, 28.96], [-9.71, -1.73, 28.94], [-9.16, 0.94, 28.61], [-1.2, -0.1, 28.3], [-0.19, 1.19, 28.16], [-9.06, 0.97, 26.97], [-8.01, 2.25, 26.91], [-0.17, 1.3, 26.56], [-8.4, -0.33, 26.31], [-10.46, 1.36, 26.24], [-1.33, 5.07, 26.21]], "relaxed_positions_A": [[-7.79, 0.89, 7.06], [-7.79, 0.9, 8.02], [-9.35, -0.0, 9.04], [-9.35, 1.8, 10.09], [-9.36, 1.8, 11.05], [-7.8, 0.9, 11.67], [-7.8, 0.9, 12.63], [-9.36, 0.0, 13.67], [-9.36, 1.8, 14.71], [-9.36, 1.8, 15.67], [-7.8, 0.9, 16.24], [-7.8, 0.9, 17.21], [-9.36, 0.0, 18.25], [-9.36, 1.8, 19.28], [-9.38, 1.77, 20.24], [-7.76, 0.85, 20.92], [-7.79, 0.88, 21.88], [-9.4, 0.0, 22.81], [-9.41, 1.76, 23.81], [-9.7, 1.69, 24.75], [-4.67, 0.89, 7.06], [-4.67, 0.9, 8.02], [-6.23, -0.0, 9.04], [-6.23, 1.8, 10.09], [-6.24, 1.8, 11.05], [-4.68, 0.9, 11.67], [-4.68, 0.9, 12.63], [-6.24, 0.0, 13.67], [-6.24, 1.8, 14.71], [-6.24, 1.8, 15.67], [-4.68, 0.9, 16.24], [-4.68, 0.9, 17.21], [-6.24, 0.0, 18.25], [-6.24, 1.8, 19.28], [-6.3, 1.83, 20.24], [-4.77, 1.09, 20.88], [-4.73, 0.96, 21.83], [-6.23, 0.04, 22.94], [-6.28, 1.85, 24.08], [-5.96, 1.48, 24.92], [-6.23, 3.59, 7.06], [-6.23, 3.6, 8.02], [-7.79, 2.7, 9.04], [-7.79, -0.91, 10.09], [-7.8, -0.9, 11.05], [-6.24, 3.6, 11.67], [-6.24, 3.6, 12.63], [-7.8, 2.7, 13.67], [-7.8, -0.9, 14.71], [-7.8, -0.9, 15.67], [-6.24, 3.6, 16.24], [-6.24, 3.6, 17.21], [-7.8, 2.7, 18.25], [-7.8, -0.9, 19.28], [-7.72, -0.92, 20.24], [-6.15, 3.57, 20.99], [-6.24, 3.6, 21.94], [-7.82, 2.67, 22.96], [-7.64, -1.01, 24.11], [-8.19, -0.53, 24.81], [-1.55, 0.89, 7.06], [-1.55, 0.9, 8.02], [-3.12, -0.0, 9.04], [-3.11, 1.8, 10.09], [-3.12, 1.8, 11.05], [-1.56, 0.9, 11.67], [-1.56, 0.9, 12.63], [-3.12, 0.0, 13.67], [-3.12, 1.8, 14.71], [-3.12, 1.8, 15.67], [-1.56, 0.9, 16.24], [-1.56, 0.9, 17.21], [-3.12, 0.0, 18.25], [-3.12, 1.8, 19.28], [-3.06, 1.77, 20.24], [-1.48, 0.75, 20.82], [-1.53, 0.84, 21.77], [-3.16, 0.08, 22.8], [-3.05, 1.88, 23.81], [-3.01, 1.59, 24.75], [-3.11, 3.59, 7.06], [-3.11, 3.6, 8.02], [-4.68, 2.7, 9.04], [-4.67, -0.91, 10.09], [-4.68, -0.9, 11.05], [-3.12, 3.6, 11.67], [-3.12, 3.6, 12.63], [-4.68, 2.7, 13.67], [-4.68, -0.9, 14.71], [-4.68, -0.9, 15.67], [-3.12, 3.6, 16.24], [-3.12, 3.6, 17.21], [-4.68, 2.7, 18.25], [-4.68, -0.9, 19.28], [-4.7, -0.77, 20.24], [-3.28, 3.59, 20.89], [-3.11, 3.65, 21.83], [-4.68, 2.75, 23.02], [-4.64, -0.79, 23.94], [-4.59, -0.57, 24.89], [-9.35, -1.81, 7.06], [-9.35, -1.81, 8.02], [-10.91, 2.7, 9.04], [-10.91, -0.91, 10.09], [-10.92, -0.9, 11.05], [-9.36, -1.8, 11.67], [-9.36, -1.8, 12.63], [0.0, 0.0, 13.67], [0.0, 1.8, 14.71], [0.0, 1.8, 15.67], [-9.36, -1.8, 16.24], [-9.36, -1.8, 17.21], [0.0, 0.0, 18.25], [0.0, 1.8, 19.28], [-10.87, -0.9, 20.24], [-9.21, -1.79, 20.85], [-9.3, -1.79, 21.8], [-10.86, 2.71, 22.79], [-10.91, -0.94, 23.83], [-10.85, -0.86, 24.8], [-10.91, 0.89, 7.06], [-10.91, 0.9, 8.02], [-1.56, 2.7, 9.04], [-1.55, 4.5, 10.09], [-1.56, 4.5, 11.05], [0.0, 3.6, 11.67], [0.0, 3.6, 12.63], [-1.56, 2.7, 13.67], [-1.56, 4.5, 14.71], [-1.56, 4.5, 15.67], [0.0, 3.6, 16.24], [0.0, 3.6, 17.21], [-1.56, 2.7, 18.25], [-1.56, 4.5, 19.28], [-1.7, 4.42, 20.23], [-0.12, 3.65, 20.81], [-0.04, 3.61, 21.77], [-1.52, 2.64, 22.77], [-1.74, 4.49, 24.14], [-2.43, 3.83, 24.37], [-3.64, 2.53, 46.58], [-2.13, 1.16, 46.7], [-5.4, 3.57, 46.69], [-4.85, 0.94, 46.27], [-2.4, 4.01, 45.93], [-6.82, -1.43, 46.01], [-4.8, 1.04, 44.68], [-3.76, 2.34, 44.57], [-6.73, -1.34, 44.32], [-4.18, -0.21, 43.88], [-6.17, 1.31, 43.88], [-2.56, 3.79, 43.62], [-5.93, -0.43, 42.51], [-4.35, 3.52, 42.17], [-2.36, 2.01, 42.19], [-1.8, 4.68, 41.92], [-4.8, 0.95, 41.42], [-3.77, 2.21, 41.42], [-1.72, 4.8, 40.29], [-6.15, -0.7, 40.29], [-3.69, 2.33, 39.79], [-6.62, 2.16, 39.5], [-3.13, -0.41, 39.5], [-5.04, 0.68, 39.21], [-2.92, 3.27, 38.09], [-6.81, 0.44, 37.79], [-4.83, -1.04, 37.79], [-4.27, 1.63, 37.5], [-1.81, 4.65, 37.0], [-6.24, -0.85, 37.0], [-4.19, 1.74, 35.87], [-3.17, 3.0, 35.87], [-6.16, -0.73, 35.37], [-3.63, 0.45, 35.08], [-5.6, 1.94, 35.08], [-2.06, 4.38, 34.79], [-5.39, 0.22, 33.67], [-3.82, 4.14, 33.37], [-1.84, 2.66, 33.37], [-6.75, -1.43, 33.08], [-4.28, 1.59, 32.58], [-3.25, 2.85, 32.58], [-6.66, -1.31, 31.45], [-5.64, -0.06, 31.45], [-3.17, 2.96, 30.95], [-6.09, 2.79, 30.68], [-2.62, 0.23, 30.68], [-4.51, 1.31, 30.36], [-2.39, 3.89, 29.27], [-6.24, 1.1, 28.93], [-4.27, -0.4, 28.92], [-3.67, 2.24, 28.62], [-6.68, -1.46, 28.22], [-5.67, -0.18, 28.11], [-3.6, 2.31, 26.98], [-2.56, 3.6, 26.94], [-5.63, -0.09, 26.5], [-2.9, 1.03, 26.26], [-5.01, 2.68, 26.29], [-6.79, 3.66, 26.1], [-9.1, 1.18, 46.58], [-7.59, -0.19, 46.7], [-10.86, 2.22, 46.69], [-10.31, -0.41, 46.27], [-7.86, 2.66, 45.93], [-1.36, -0.08, 46.01], [-10.26, -0.31, 44.68], [-9.22, 0.99, 44.57], [-1.27, 0.01, 44.32], [-9.64, -1.56, 43.88], [-0.72, 2.66, 43.88], [-8.02, 2.44, 43.62], [-0.47, 0.92, 42.51], [-9.81, 2.17, 42.17], [-7.82, 0.66, 42.19], [-7.26, 3.33, 41.92], [-10.26, -0.4, 41.42], [-9.23, 0.86, 41.42], [-7.18, 3.45, 40.29], [-0.7, 0.65, 40.29], [-9.15, 0.98, 39.79], [-1.16, 3.51, 39.5], [-8.59, -1.76, 39.5], [-10.5, -0.67, 39.21], [-8.38, 1.92, 38.09], [-1.35, 1.79, 37.79], [-10.29, -2.39, 37.79], [-9.73, 0.28, 37.5], [-7.27, 3.3, 37.0], [-0.78, 0.5, 37.0], [-9.65, 0.39, 35.87], [-8.63, 1.65, 35.87], [-0.7, 0.62, 35.37], [-9.09, -0.9, 35.08], [-0.14, 3.29, 35.08], [-7.51, 3.03, 34.79], [-10.85, -1.13, 33.67], [-9.28, 2.79, 33.37], [-7.3, 1.31, 33.37], [-1.29, -0.08, 33.08], [-9.74, 0.24, 32.58], [-8.71, 1.5, 32.58], [-1.2, 0.04, 31.45], [-0.18, 1.29, 31.45], [-8.62, 1.62, 30.95], [-0.63, 4.13, 30.7], [-8.07, -1.11, 30.67], [-9.96, -0.02, 30.37], [-7.84, 2.56, 29.24], [-0.79, 2.47, 28.96], [-9.71, -1.73, 28.95], [-9.16, 0.93, 28.62], [-1.2, -0.11, 28.3], [-0.2, 1.19, 28.17], [-9.06, 0.97, 26.97], [-8.01, 2.25, 26.91], [-0.17, 1.28, 26.57], [-8.4, -0.33, 26.32], [-10.46, 1.35, 26.24], [-1.33, 5.06, 26.21]], "largest_force_eV_per_A": 0.01}, "run_times": ["structure search with the learned potential PET-MAD and D3 (260 atoms): 866 s on 16 vCPUs (AMD EPYC).", "r²SCAN+rVV10 potentials and edges of a bulk crystal in our DFT code, 2 runs (5 to 12 atoms): 3 to 7 s each on 16 vCPUs (AMD EPYC).", "HSE06 band edges of a bulk crystal in our DFT code, 2 runs (5 to 12 atoms): 7 to 29 s each on 16 vCPUs (AMD EPYC, Intel Xeon).", "r²SCAN+rVV10 relaxation of a slab in our DFT code, 3 runs (120 to 260 atoms): 80 to 628 s each on 16 vCPUs (AMD EPYC, Intel Xeon).", "r²SCAN+rVV10 single point of a slab in our DFT code, 3 runs (120 to 260 atoms): 34 to 185 s each on 16 vCPUs (AMD EPYC, Intel Xeon)."]}